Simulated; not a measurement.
{"material": "Pna2₁ CdP₂(100) on Fm-3m PbTe(100)", "family": "junctions of semiconductors and insulators", "design": {"substrate": "PbTe", "film": "CdP2", "fit": 1}, "method": "One abrupt interface between two stoichiometric slabs in vacuum, at 0 K, with the film strained to the substrate. Indices are on the axes of each space group's standard setting. Each crystal was relaxed beforehand in r²SCAN+rVV10 in VASP. The learned potential PET-MAD ranked its faces and endings, and with D3 chose the arrangement, and but for magnetic metals and some other magnets set the film's thinning and inner displacements and each slab's far face, which DFT holds as they are. r²SCAN+rVV10 in our DFT code (PAW, 480 eV, dipole correction) relaxed up to 6 Å on each side of the interface, and the same atoms of each slab alone, for up to three pairs of endings. The values are those of the pair with the highest work of separation less the cost of its two cuts, which is the potential's less what the bare slabs gain in DFT. Band edges are those of the unstrained bulk crystals in HSE06, plus any spin–orbit shift, lined up by the atoms' potentials in each slab's middle, and followed to the interface along any field there. The spin–orbit shifts of PbTe are HSE06's own, on that build. They're how far the whole zone's edges move, against the mean potential, when the coupling is turned on. The spin–orbit shifts of CdP₂ are from r²SCAN in VASP.", "check_against_measurements": {"summary": "The valence offsets were compared with published measurements on 103 pairs, whatever face was measured, and the conduction offsets on 40, many of them derived from measured gaps. They were 0.91 and 0.93 eV off (root mean square). Half of the valence offsets were within 0.38 eV, but 19 missed by over 1 eV, and the worst by 3.9 eV. Sorted afterwards, those with a face that is said to be made neutral by a partly filled plane, or with a warning of a field, did no better than predicting no change, and those with a gap of over 6 eV were about 1.2 eV off. The work and the dipole are unchecked. About a fifth of the library was added after this comparison: most of its magnets, ordered alloys and semimetals, every crystal of over 24 atoms, and those with Pr, Nd or a noble gas.", "properties": {"valence offset": {"bar": "missed, with a mean error in a change of 0.92 eV, against a bar of 0.35 and 1.76 for predicting no change", "least_change_taken_as_resolved": "0.95 eV"}, "conduction offset": {"bar": "missed, with a mean error in a change of 0.70 eV, against a bar of 0.35 and 1.42 for predicting no change", "least_change_taken_as_resolved": "0.95 eV"}}}, "known_limit": "Our DFT code often warns that a k-mesh, which is shifted off Γ, lacks the crystal's symmetry. For 107 bulk crystals with that warning, the HSE06 gaps were within 0.1 eV of VASP's. Its effect on the slabs is untested.", "warnings": ["Nothing tests how far the two crystals would react in time, or whether this interface could be grown. Other faces, endings or oxygen contents can give very different values."], "caution": "Some of these results are doubtful; see the notes after them.", "substrate": {"formula": "PbTe", "space_group": "Fm-3m", "lattice_lengths_A": [6.508, 6.508, 6.508], "face": "(100)", "cells_in_the_ending": 1, "outer_planes_before_relaxing": "PbTe, PbTe at 3.3 Å", "on_the_relaxed_bare_face": "each element's outermost atom lies at a depth of 0.0 Å for Te and 0.2 Å for Pb", "hse06_gap_eV": 0.2, "r2scan_rvv10_gap_without_spin_orbit_coupling_eV": 1.03, "spin_orbit_coupling_included": true, "bare_ionisation_energy_eV": 4.71, "bare_electron_affinity_eV": 4.51}, "film": {"formula": "CdP2", "space_group": "Pna2_1", "lattice_lengths_A": [9.919, 5.402, 5.17], "face": "(100)", "cells_in_the_ending": 1, "outer_planes_before_relaxing": "Cd, P at 0.3 Å, P₂ at 1.5 Å, P at 2.7 Å", "on_the_relaxed_bare_face": "each element's outermost atom lies at a depth of 0.0 Å for P and 0.2 Å for Cd", "note": "The lattice lengths are the unstrained crystal's, and the bare levels the strained film's.", "hse06_gap_eV": 2.1, "r2scan_rvv10_gap_without_spin_orbit_coupling_eV": 1.6, "spin_orbit_coupling_included": true, "bare_ionisation_energy_eV": 4.95, "bare_electron_affinity_eV": 2.85}, "fit": "4 cells of CdP₂(100) on 5 of PbTe(100), with [010] along [01-3], in 105.9 Å² and 166 atoms; the film is strained by −0.5% and −4.8% in the plane and +2.5% along its normal", "values": {"valence_offset_eV": -0.19, "conduction_offset_eV": 1.71, "work_of_separation_J_per_m2": 0.54, "shortest_distance_across_A": 2.79, "interface_dipole_eV": 0.05, "alignment": "straddling (type I), with the lower conduction edge in PbTe and the higher valence edge in PbTe"}, "standard_errors": {}, "definitions": {"valence_offset_eV": "The film's valence edge less the substrate's.", "conduction_offset_eV": "The film's conduction edge less the substrate's.", "work_of_separation_J_per_m2": "The energy to part the interface into two relaxed slabs, with the film still strained.", "shortest_distance_across_A": "The shortest distance between an atom of the substrate and one of the film.", "interface_dipole_eV": "How far joining raises the film's levels against the substrate's, from where a common vacuum level puts them."}, "search": ["the learned potential PET-MAD, with D3's dispersion, relaxed 32 placings, and has a work of separation of 0.59 J/m² for this one", "PbTe ends, before relaxing and in one cell of its face, in PbTe, PbTe at 3.3 Å", "CdP₂ ends, before relaxing and in one cell of its face, in Cd, P at 0.3 Å, P₂ at 1.5 Å, P at 2.7 Å"], "other_endings": [], "bonding": "shortest distance across 2.79 Å (P–Pb, the film's atom first); contacts within 1.17 times their covalent radii and 0.7 Å of both atoms' shortest: P–Pb 1.9 per nm² at 2.79–2.93 Å, Cd–Te 3.8 per nm² at 2.96–3.06 Å, Cd–Pb 2.8 per nm² at 3.26–3.36 Å", "structure": {"cell_A": [[4.602, 9.203, 0.0], [-9.203, 4.602, 0.0], [0.0, 0.0, 53.76]], "symbols": "Pb Te Pb Te Pb Te Pb Te Pb Te Pb Te Pb Te Pb Te Pb Te Pb Te Pb Te Pb Te Pb Te Pb Te Pb Te Pb Te Pb Te Pb Te Pb Te Pb Te Pb Te Pb Te Pb Te Pb Te Pb Te Pb Te Pb Te Pb Te Pb Te Pb Te Pb Te Pb Te Pb Te Pb Te Pb Te Cd P P P P Cd Cd P P P P Cd Cd P P P P Cd Cd P P P P Cd Cd P P P P Cd Cd P P P P Cd Cd P P P P Cd Cd P P P P Cd Cd P P P P Cd Cd P P P P Cd Cd P P P P Cd Cd P P P P Cd Cd P P P P Cd Cd P P P P Cd Cd P P P P Cd Cd P P P P Cd", "substrate_atoms": 70, "positions_from_the_learned_potential_A": [[-4.61, 4.61, 6.84], [-2.31, 6.9, 6.69], [-2.3, 6.9, 9.82], [-4.6, 4.6, 9.92], [-4.6, 4.6, 13.21], [-2.3, 6.9, 13.21], [-2.3, 6.9, 16.46], [-4.6, 4.6, 16.46], [-4.6, 4.6, 19.72], [-2.3, 6.9, 19.72], [-2.4, 6.85, 22.92], [-4.62, 4.58, 22.92], [-5.52, 4.75, 27.52], [-2.57, 6.8, 26.08], [-4.61, 9.21, 6.84], [-2.31, 11.51, 6.69], [-2.3, 11.5, 9.82], [-4.6, 9.2, 9.92], [-4.6, 9.2, 13.21], [-2.3, 11.5, 13.21], [-2.3, 11.5, 16.46], [-4.6, 9.2, 16.46], [-4.6, 9.2, 19.72], [-2.3, 11.5, 19.72], [-2.23, 11.51, 22.98], [-4.59, 9.22, 22.96], [-4.59, 9.35, 26.39], [-2.13, 11.37, 26.39], [-0.01, 0.01, 6.84], [-6.91, 6.9, 6.69], [-6.9, 6.9, 9.82], [-4.6, 13.8, 9.92], [0.0, 0.0, 13.21], [-6.9, 6.9, 13.21], [-6.9, 6.9, 16.46], [0.0, 0.0, 16.46], [0.0, 0.0, 19.72], [-6.9, 6.9, 19.72], [-6.81, 6.92, 22.93], [-9.16, 4.6, 22.92], [-0.11, 0.27, 25.98], [-6.98, 7.1, 26.26], [-0.01, 4.61, 6.84], [2.3, 6.9, 6.69], [2.3, 6.9, 9.82], [-0.0, 4.6, 9.92], [0.0, 4.6, 13.21], [2.3, 6.9, 13.21], [2.3, 6.9, 16.46], [0.0, 4.6, 16.46], [0.0, 4.6, 19.72], [2.3, 6.9, 19.72], [2.36, 6.9, 22.98], [0.02, 4.63, 23.04], [-0.38, 4.61, 26.12], [2.49, 7.03, 26.43], [-0.01, 9.21, 6.84], [-2.31, 2.3, 6.69], [-2.3, 2.3, 9.82], [-0.0, 9.2, 9.92], [0.0, 9.2, 13.21], [-2.3, 2.3, 13.21], [-2.3, 2.3, 16.46], [0.0, 9.2, 16.46], [0.0, 9.2, 19.72], [-2.3, 2.3, 19.72], [-2.36, 2.32, 22.98], [0.0, 9.15, 23.07], [-0.15, 8.83, 26.2], [-2.35, 2.29, 25.99], [0.57, 7.13, 46.87], [2.95, 7.98, 47.07], [2.49, 9.59, 45.69], [-0.96, 8.72, 45.67], [0.67, 9.54, 44.49], [-4.73, 2.73, 44.07], [1.01, 8.51, 42.23], [1.83, 6.1, 41.82], [2.55, 9.83, 40.65], [-0.97, 8.55, 40.6], [-3.0, 2.16, 39.42], [-0.82, 10.58, 39.02], [0.33, 7.13, 37.14], [2.75, 7.92, 36.74], [2.48, 9.7, 35.56], [-0.9, 8.68, 35.51], [0.68, 9.55, 34.34], [-4.74, 2.76, 33.93], [1.02, 8.46, 32.1], [1.84, 6.05, 31.67], [2.47, 9.84, 30.49], [-0.95, 8.52, 30.45], [-2.97, 2.21, 29.22], [-0.84, 10.61, 28.99], [-1.73, 2.53, 46.87], [0.65, 3.38, 47.07], [0.19, 4.99, 45.69], [-3.26, 4.12, 45.67], [-1.64, 4.93, 44.49], [-2.43, 7.34, 44.07], [-1.29, 3.91, 42.23], [-0.47, 1.5, 41.82], [0.25, 5.23, 40.65], [-3.27, 3.95, 40.6], [-0.7, 6.77, 39.42], [-3.12, 5.98, 39.02], [-1.97, 2.53, 37.14], [0.45, 3.32, 36.74], [0.18, 5.1, 35.56], [-3.2, 4.08, 35.51], [-1.62, 4.95, 34.34], [-2.44, 7.36, 33.93], [-1.29, 3.93, 32.04], [-0.51, 1.48, 31.66], [0.27, 5.23, 30.43], [-3.3, 3.93, 30.44], [-0.48, 6.85, 29.18], [-2.89, 6.03, 28.94], [-4.03, 9.43, 46.87], [-1.65, 10.28, 47.07], [-2.11, 11.89, 45.69], [-5.56, 11.02, 45.67], [-3.94, 11.84, 44.49], [-0.13, 0.43, 44.07], [-3.59, 10.81, 42.23], [-2.77, 8.4, 41.82], [-2.05, 12.13, 40.65], [-5.57, 10.85, 40.6], [-7.6, 4.46, 39.42], [3.78, 8.28, 39.02], [-4.27, 9.43, 37.14], [-1.85, 10.22, 36.74], [-2.12, 12.01, 35.56], [-5.5, 10.98, 35.51], [-3.92, 11.85, 34.34], [-0.14, 0.46, 33.93], [-3.55, 10.72, 32.15], [-2.76, 8.35, 31.66], [-2.09, 12.15, 30.59], [-5.52, 10.82, 30.53], [-7.66, 4.42, 29.28], [3.57, 8.16, 28.9], [-6.33, 4.83, 46.87], [-3.95, 5.68, 47.07], [-4.41, 7.29, 45.69], [-7.86, 6.42, 45.67], [-6.24, 7.24, 44.49], [2.17, 5.03, 44.07], [-5.89, 6.21, 42.23], [-5.07, 3.8, 41.82], [-4.35, 7.53, 40.65], [-7.87, 6.25, 40.6], [-5.3, 9.07, 39.42], [1.48, 3.68, 39.02], [-6.57, 4.83, 37.14], [-4.15, 5.62, 36.74], [-4.42, 7.4, 35.56], [-7.8, 6.38, 35.51], [-6.22, 7.25, 34.34], [2.16, 5.06, 33.93], [-5.92, 6.26, 32.05], [-5.11, 3.87, 31.7], [-4.35, 7.52, 30.45], [-7.92, 6.22, 30.44], [-5.19, 9.13, 29.24], [1.6, 3.64, 28.91]], "relaxed_positions_A": [[-4.61, 4.61, 6.84], [-2.31, 6.9, 6.69], [-2.3, 6.9, 9.82], [-4.6, 4.6, 9.92], [-4.6, 4.6, 13.21], [-2.3, 6.9, 13.21], [-2.3, 6.9, 16.46], [-4.6, 4.6, 16.46], [-4.6, 4.6, 19.72], [-2.3, 6.9, 19.72], [-2.4, 6.86, 22.93], [-4.62, 4.59, 22.94], [-5.52, 4.74, 27.51], [-2.58, 6.83, 26.08], [-4.61, 9.21, 6.84], [-2.31, 11.51, 6.69], [-2.3, 11.5, 9.82], [-4.6, 9.2, 9.92], [-4.6, 9.2, 13.21], [-2.3, 11.5, 13.21], [-2.3, 11.5, 16.46], [-4.6, 9.2, 16.46], [-4.6, 9.2, 19.72], [-2.3, 11.5, 19.72], [-2.23, 11.51, 23.0], [-4.58, 9.23, 22.95], [-4.61, 9.36, 26.36], [-2.16, 11.4, 26.37], [-0.01, 0.01, 6.84], [-6.91, 6.9, 6.69], [-6.9, 6.9, 9.82], [-4.6, 13.8, 9.92], [0.0, 0.0, 13.21], [-6.9, 6.9, 13.21], [-6.9, 6.9, 16.46], [0.0, 0.0, 16.46], [0.0, 0.0, 19.72], [-6.9, 6.9, 19.72], [-6.81, 6.92, 22.94], [-9.15, 4.61, 22.93], [-0.13, 0.27, 25.98], [-6.98, 7.11, 26.24], [-0.01, 4.61, 6.84], [2.3, 6.9, 6.69], [2.3, 6.9, 9.82], [-0.0, 4.6, 9.92], [0.0, 4.6, 13.21], [2.3, 6.9, 13.21], [2.3, 6.9, 16.46], [0.0, 4.6, 16.46], [0.0, 4.6, 19.72], [2.3, 6.9, 19.72], [2.36, 6.91, 22.99], [0.01, 4.64, 23.03], [-0.39, 4.61, 26.11], [2.46, 7.02, 26.43], [-0.01, 9.21, 6.84], [-2.31, 2.3, 6.69], [-2.3, 2.3, 9.82], [-0.0, 9.2, 9.92], [0.0, 9.2, 13.21], [-2.3, 2.3, 13.21], [-2.3, 2.3, 16.46], [0.0, 9.2, 16.46], [0.0, 9.2, 19.72], [-2.3, 2.3, 19.72], [-2.36, 2.32, 22.97], [0.01, 9.15, 23.05], [-0.15, 8.85, 26.22], [-2.37, 2.3, 25.98], [0.57, 7.11, 46.89], [2.95, 7.95, 47.09], [2.5, 9.56, 45.72], [-0.95, 8.7, 45.69], [0.67, 9.51, 44.51], [-4.73, 2.71, 44.09], [1.02, 8.48, 42.25], [1.84, 6.08, 41.84], [2.56, 9.81, 40.67], [-0.96, 8.53, 40.62], [-2.99, 2.14, 39.44], [-0.82, 10.56, 39.04], [0.34, 7.11, 37.16], [2.76, 7.89, 36.76], [2.49, 9.68, 35.58], [-0.9, 8.66, 35.53], [0.69, 9.53, 34.36], [-4.73, 2.73, 33.96], [1.02, 8.45, 32.09], [1.83, 6.03, 31.68], [2.46, 9.85, 30.5], [-0.95, 8.52, 30.43], [-2.93, 2.25, 29.21], [-0.79, 10.63, 28.99], [-1.73, 2.51, 46.89], [0.65, 3.35, 47.09], [0.2, 4.96, 45.72], [-3.25, 4.09, 45.69], [-1.63, 4.91, 44.51], [-2.43, 7.31, 44.09], [-1.28, 3.88, 42.25], [-0.46, 1.48, 41.84], [0.25, 5.2, 40.67], [-3.26, 3.92, 40.62], [-0.69, 6.74, 39.44], [-3.12, 5.95, 39.04], [-1.97, 2.5, 37.16], [0.46, 3.29, 36.76], [0.19, 5.08, 35.58], [-3.2, 4.05, 35.53], [-1.61, 4.93, 34.36], [-2.43, 7.33, 33.96], [-1.28, 3.91, 32.05], [-0.51, 1.47, 31.67], [0.26, 5.23, 30.42], [-3.31, 3.94, 30.47], [-0.47, 6.84, 29.14], [-2.89, 6.01, 28.96], [-4.03, 9.41, 46.89], [-1.65, 10.25, 47.09], [-2.1, 11.87, 45.72], [-5.55, 11.0, 45.69], [-3.93, 11.81, 44.51], [-0.13, 0.41, 44.09], [-3.58, 10.78, 42.25], [-2.76, 8.38, 41.84], [-2.05, 12.11, 40.67], [-5.56, 10.83, 40.62], [-7.6, 4.44, 39.44], [3.79, 8.26, 39.04], [-4.27, 9.41, 37.16], [-1.84, 10.19, 36.76], [-2.11, 11.98, 35.58], [-5.5, 10.96, 35.53], [-3.92, 11.83, 34.36], [-0.13, 0.43, 33.96], [-3.56, 10.7, 32.15], [-2.75, 8.32, 31.66], [-2.1, 12.12, 30.58], [-5.52, 10.82, 30.53], [-7.66, 4.41, 29.28], [3.57, 8.17, 28.92], [-6.33, 4.81, 46.89], [-3.95, 5.65, 47.09], [-4.4, 7.26, 45.72], [-7.85, 6.4, 45.69], [-6.23, 7.21, 44.51], [2.18, 5.01, 44.09], [-5.88, 6.18, 42.25], [-5.06, 3.78, 41.84], [-4.35, 7.5, 40.67], [-7.86, 6.23, 40.62], [-5.3, 9.04, 39.44], [1.49, 3.65, 39.04], [-6.57, 4.81, 37.16], [-4.15, 5.59, 36.76], [-4.41, 7.38, 35.58], [-7.8, 6.35, 35.53], [-6.22, 7.23, 34.36], [2.17, 5.03, 33.96], [-5.92, 6.25, 32.06], [-5.11, 3.85, 31.72], [-4.35, 7.52, 30.44], [-7.91, 6.21, 30.45], [-5.19, 9.13, 29.23], [1.61, 3.63, 28.92]], "largest_force_eV_per_A": 0.052}, "notes_on_the_results": {"warnings": ["Spin–orbit coupling may close or invert PbTe's gap, so its edges may be out by a few tenths of an eV.", "The joined cell has rearranged, moving an atom of Pb in PbTe by 1.6 Å, and another search could end elsewhere.", "The comparison with measurements had no search of the whole zone, and took every spin–orbit shift from r²SCAN, so it doesn't test how the edges of PbTe are found here."]}, "run_times": ["structure search with the learned potential PET-MAD and D3 (166 atoms): 241 s on 16 vCPUs (Intel Xeon).", "r²SCAN+rVV10 potentials and edges of a bulk crystal in our DFT code, 2 runs (2 to 12 atoms): 7 to 8 s each on 16 vCPUs (AMD EPYC, Intel Xeon).", "HSE06 band edges of a bulk crystal in our DFT code, 2 runs (2 to 12 atoms): 7 to 13 s each on 16 vCPUs (AMD EPYC).", "r²SCAN+rVV10 relaxation of a slab in our DFT code, 3 runs (70 to 166 atoms): 26 to 610 s each on 16 vCPUs (AMD EPYC, Intel Xeon).", "r²SCAN+rVV10 single point of a slab in our DFT code, 3 runs (70 to 166 atoms): 19 to 268 s each on 16 vCPUs (AMD EPYC, Intel Xeon).", "HSE06 band edges of PbTe, at listed points and over the zone, in our DFT code (2 atoms): 8 s on 16 vCPUs (AMD EPYC).", "HSE06 band edges of PbTe over the zone, without and with spin–orbit coupling, each started from r²SCAN, in our DFT code (2 atoms): 23 s on 16 vCPUs (Intel Xeon).", "HSE06 band edges of CdP₂, at listed points and over the zone, in our DFT code (12 atoms): 26 s on 16 vCPUs (AMD EPYC)."]}